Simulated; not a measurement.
{"series": "Paramagnetic pairs with a vacancy of Zn in crystalline InGaZnO₄, with Ga and Zn ordered in rows, at the charge 0", "what_changes": "its partner (a small v is a vacancy)", "about": "These values are gathered from the members' own records, and the series may have further members that aren't given here. A pair of members is compared in the methods that have both. The methods disagree on it if two put it in opposite orders, each by more than any stated margin, and it's otherwise too close to tell if one is within that margin. Signs are counted likewise. A percentage is null where the mean size is within the margin. Agreement between methods doesn't show that they're right.", "quantities": [{"quantity": "the principal hyperfine coupling of ⁶⁹Ga, for the shell and along the axis where it's largest in HSE06, in MHz", "methods_and_checks": ["These are calculated by DFT in VASP, in HSE06, a dielectric-dependent PBE0, r²SCAN and PBEsol, all at HSE06's static structure, with no spin–orbit coupling. Even in the hybrids, a small isotropic part can be off by tens of per cent or more for that reason, as each record's tests on radicals show. Each cell has one k-point. For the same spin density a coupling goes as 1/S. Against measured couplings, HSE06's median error in size was 7% for nuclei other than transition-metal guests' own, which passed our check, and 39% for those, which missed it: d³ and d⁵ ions were too small, and the d⁷ and d⁸ ions of Co, Ni and Cu too large."], "members": [{"member": "Al_Zn, S = 1/2", "note": "never the lowest charge", "HSE06": -102.0, "DD-PBE0": -101.0, "r²SCAN": -102.0, "PBEsol": -87.2}, {"member": "Ga_Zn, S = 1/2", "note": "never the lowest charge", "HSE06": -7.3, "DD-PBE0": -7.11, "r²SCAN": -11.0, "PBEsol": -9.39}, {"member": "H_i, S = 1/2", "note": "never the lowest charge", "HSE06": -95.7, "DD-PBE0": -94.9, "r²SCAN": -94.6, "PBEsol": -81.3}, {"member": "Hf_In, S = 1/2", "note": "on site 1 of In's 2 kinds (6 O at a mean 2.19 Å in the crystal); never the lowest charge", "HSE06": -100.0, "DD-PBE0": -99.6, "r²SCAN": -101.0, "PBEsol": -85.8}, {"member": "Si_Ga, S = 1/2", "note": "never the lowest charge", "HSE06": -100.0, "DD-PBE0": -99.3, "r²SCAN": -101.0, "PBEsol": -89.5}, {"member": "Sn_Ga, S = 1/2", "note": "never the lowest charge", "HSE06": -6.66, "DD-PBE0": -6.39, "r²SCAN": -9.79, "PBEsol": -7.97}, {"member": "Sn_In, S = 1/2", "note": "on site 1 of In's 2 kinds (6 O at a mean 2.19 Å in the crystal); never the lowest charge", "HSE06": -101.0, "DD-PBE0": -100.0, "r²SCAN": -103.0}, {"member": "W_In, S = 1/2", "note": "on site 1 of In's 2 kinds (6 O at a mean 2.19 Å in the crystal); its one k-point may be rough; the PAW file's error in its metal's a is large. In PBEsol this coupling differs between the one k-point and a mesh by 11% of the larger.", "HSE06": 170.0, "DD-PBE0": 170.0, "r²SCAN": 207.0, "PBEsol": 209.0}], "agreement": {"margin": 1.0, "all methods": {"on_each_member's_sign": {"agree": 8, "disagree": 0}, "on_each_pair's_order": {"agree": 21, "disagree": 1, "too_close_to_tell": 6}}, "DD-PBE0 against HSE06": {"on_each_member's_sign": {"agree": 8, "disagree": 0}, "on_each_pair's_order": {"agree": 23, "disagree": 0, "too_close_to_tell": 5}, "mean_difference": 0.545, "mean_absolute_difference_as_percent_of_the_mean_size": 0.6, "mean_absolute_difference_in_changes_between_members_as_percent_of_their_mean_size": 0.5}, "r²SCAN against HSE06": {"on_each_member's_sign": {"agree": 8, "disagree": 0}, "on_each_pair's_order": {"agree": 21, "disagree": 0, "too_close_to_tell": 7}, "mean_difference": 3.41, "mean_absolute_difference_as_percent_of_the_mean_size": 7.2, "mean_absolute_difference_in_changes_between_members_as_percent_of_their_mean_size": 11.7}, "PBEsol against HSE06": {"on_each_member's_sign": {"agree": 7, "disagree": 0}, "on_each_pair's_order": {"agree": 18, "disagree": 1, "too_close_to_tell": 2}, "mean_difference": 12.8, "mean_absolute_difference_as_percent_of_the_mean_size": 16.6, "mean_absolute_difference_in_changes_between_members_as_percent_of_their_mean_size": 14.6}}}, {"quantity": "the principal hyperfine coupling of ¹¹⁵In, for the shell and along the axis where it's largest in HSE06, in MHz", "methods_and_checks": ["These are calculated by DFT in VASP, in HSE06, a dielectric-dependent PBE0, r²SCAN and PBEsol, all at HSE06's static structure, with no spin–orbit coupling. Even in the hybrids, a small isotropic part can be off by tens of per cent or more for that reason, as each record's tests on radicals show. Each cell has one k-point. For the same spin density a coupling goes as 1/S. Against measured couplings, HSE06's median error in size was 7% for nuclei other than transition-metal guests' own, which passed our check, and 39% for those, which missed it: d³ and d⁵ ions were too small, and the d⁷ and d⁸ ions of Co, Ni and Cu too large."], "members": [{"member": "Al_Zn, S = 1/2", "note": "never the lowest charge", "HSE06": -15.5, "DD-PBE0": -15.0, "r²SCAN": -34.2, "PBEsol": -47.6}, {"member": "Ga_Zn, S = 1/2", "note": "never the lowest charge", "HSE06": -170.0, "DD-PBE0": -167.0, "r²SCAN": -176.0, "PBEsol": -135.0}, {"member": "H_i, S = 1/2", "note": "never the lowest charge", "HSE06": -21.3, "DD-PBE0": -20.8, "r²SCAN": -19.2, "PBEsol": -19.6}, {"member": "Hf_In, S = 1/2", "note": "on site 1 of In's 2 kinds (6 O at a mean 2.19 Å in the crystal); never the lowest charge", "HSE06": -9.08, "DD-PBE0": -8.67, "r²SCAN": -18.7, "PBEsol": -28.9}, {"member": "Si_Ga, S = 1/2", "note": "never the lowest charge", "HSE06": -14.3, "DD-PBE0": -13.7, "r²SCAN": -30.9, "PBEsol": -46.4}, {"member": "Sn_Ga, S = 1/2", "note": "never the lowest charge", "HSE06": -183.0, "DD-PBE0": -180.0, "r²SCAN": -188.0, "PBEsol": -139.0}, {"member": "Sn_In, S = 1/2", "note": "on site 1 of In's 2 kinds (6 O at a mean 2.19 Å in the crystal); never the lowest charge", "HSE06": -6.77, "DD-PBE0": -7.44, "r²SCAN": -7.73}, {"member": "W_In, S = 1/2", "note": "on site 1 of In's 2 kinds (6 O at a mean 2.19 Å in the crystal); its one k-point may be rough; the PAW file's error in its metal's a is large. In PBEsol this coupling differs between the one k-point and a mesh by 11% of the larger.", "HSE06": 420.0, "DD-PBE0": 415.0, "r²SCAN": 548.0, "PBEsol": 756.0}], "agreement": {"margin": 1.0, "all methods": {"on_each_member's_sign": {"agree": 8, "disagree": 0}, "on_each_pair's_order": {"agree": 25, "disagree": 3}}, "DD-PBE0 against HSE06": {"on_each_member's_sign": {"agree": 8, "disagree": 0}, "on_each_pair's_order": {"agree": 28, "disagree": 0}, "mean_difference": 0.293, "mean_absolute_difference_as_percent_of_the_mean_size": 1.6, "mean_absolute_difference_in_changes_between_members_as_percent_of_their_mean_size": 1.5}, "r²SCAN against HSE06": {"on_each_member's_sign": {"agree": 8, "disagree": 0}, "on_each_pair's_order": {"agree": 25, "disagree": 2, "too_close_to_tell": 1}, "mean_difference": 9.15, "mean_absolute_difference_as_percent_of_the_mean_size": 22.3, "mean_absolute_difference_in_changes_between_members_as_percent_of_their_mean_size": 22.6}, "PBEsol against HSE06": {"on_each_member's_sign": {"agree": 7, "disagree": 0}, "on_each_pair's_order": {"agree": 18, "disagree": 3}, "mean_difference": 47.5, "mean_absolute_difference_as_percent_of_the_mean_size": 60.1, "mean_absolute_difference_in_changes_between_members_as_percent_of_their_mean_size": 61.3}}}, {"quantity": "the principal hyperfine coupling of ¹⁷O, for the shell and along the axis where it's largest in HSE06, in MHz", "methods_and_checks": ["These are calculated by DFT in VASP, in HSE06, a dielectric-dependent PBE0, r²SCAN and PBEsol, all at HSE06's static structure, with no spin–orbit coupling. Even in the hybrids, a small isotropic part can be off by tens of per cent or more for that reason, as each record's tests on radicals show. Each cell has one k-point. For the same spin density a coupling goes as 1/S. Against measured couplings, HSE06's median error in size was 7% for nuclei other than transition-metal guests' own, which passed our check, and 39% for those, which missed it: d³ and d⁵ ions were too small, and the d⁷ and d⁸ ions of Co, Ni and Cu too large."], "members": [{"member": "Al_Zn, S = 1/2", "note": "never the lowest charge", "HSE06": -297.0, "DD-PBE0": -297.0, "r²SCAN": -311.0, "PBEsol": -191.0}, {"member": "Ga_Zn, S = 1/2", "note": "never the lowest charge", "HSE06": -298.0, "DD-PBE0": -299.0, "r²SCAN": -292.0, "PBEsol": -168.0}, {"member": "H_i, S = 1/2", "note": "never the lowest charge", "HSE06": -305.0, "DD-PBE0": -305.0, "r²SCAN": -330.0, "PBEsol": -191.0}, {"member": "Hf_In, S = 1/2", "note": "on site 1 of In's 2 kinds (6 O at a mean 2.19 Å in the crystal); never the lowest charge", "HSE06": -303.0, "DD-PBE0": -303.0, "r²SCAN": -325.0, "PBEsol": -187.0}, {"member": "Si_Ga, S = 1/2", "note": "never the lowest charge", "HSE06": -302.0, "DD-PBE0": -302.0, "r²SCAN": -323.0, "PBEsol": -201.0}, {"member": "Sn_Ga, S = 1/2", "note": "never the lowest charge", "HSE06": -298.0, "DD-PBE0": -298.0, "r²SCAN": -272.0, "PBEsol": -162.0}, {"member": "Sn_In, S = 1/2", "note": "on site 1 of In's 2 kinds (6 O at a mean 2.19 Å in the crystal); never the lowest charge", "HSE06": -303.0, "DD-PBE0": -302.0, "r²SCAN": -328.0}, {"member": "W_In, S = 1/2", "note": "on site 1 of In's 2 kinds (6 O at a mean 2.19 Å in the crystal); its one k-point may be rough; the PAW file's error in its metal's a is large. In PBEsol this coupling differs between the one k-point and a mesh by 35% of the larger.", "HSE06": -19.9, "DD-PBE0": -20.1, "r²SCAN": -20.7, "PBEsol": -19.4}], "agreement": {"margin": 1.0, "all methods": {"on_each_member's_sign": {"agree": 8, "disagree": 0}, "on_each_pair's_order": {"agree": 19, "disagree": 4, "too_close_to_tell": 5}}, "DD-PBE0 against HSE06": {"on_each_member's_sign": {"agree": 8, "disagree": 0}, "on_each_pair's_order": {"agree": 22, "disagree": 0, "too_close_to_tell": 6}, "mean_difference": -0.025, "mean_absolute_difference_as_percent_of_the_mean_size": 0.1, "mean_absolute_difference_in_changes_between_members_as_percent_of_their_mean_size": 0.7}, "r²SCAN against HSE06": {"on_each_member's_sign": {"agree": 8, "disagree": 0}, "on_each_pair's_order": {"agree": 22, "disagree": 0, "too_close_to_tell": 6}, "mean_difference": -9.47, "mean_absolute_difference_as_percent_of_the_mean_size": 6.6, "mean_absolute_difference_in_changes_between_members_as_percent_of_their_mean_size": 28.5}, "PBEsol against HSE06": {"on_each_member's_sign": {"agree": 7, "disagree": 0}, "on_each_pair's_order": {"agree": 14, "disagree": 2, "too_close_to_tell": 5}, "mean_difference": 100.0, "mean_absolute_difference_as_percent_of_the_mean_size": 38.6, "mean_absolute_difference_in_changes_between_members_as_percent_of_their_mean_size": 54.5}}}, {"quantity": "the principal hyperfine coupling of ⁶⁷Zn, for the shell and along the axis where it's largest in HSE06, in MHz", "methods_and_checks": ["These are calculated by DFT in VASP, in HSE06, a dielectric-dependent PBE0, r²SCAN and PBEsol, all at HSE06's static structure, with no spin–orbit coupling. Even in the hybrids, a small isotropic part can be off by tens of per cent or more for that reason, as each record's tests on radicals show. Each cell has one k-point. For the same spin density a coupling goes as 1/S. Against measured couplings, HSE06's median error in size was 7% for nuclei other than transition-metal guests' own, which passed our check, and 39% for those, which missed it: d³ and d⁵ ions were too small, and the d⁷ and d⁸ ions of Co, Ni and Cu too large."], "members": [{"member": "Al_Zn, S = 1/2", "note": "never the lowest charge", "HSE06": -17.4, "DD-PBE0": -17.3, "r²SCAN": -18.8, "PBEsol": -16.9}, {"member": "Ga_Zn, S = 1/2", "note": "never the lowest charge", "HSE06": -2.69, "DD-PBE0": -2.6, "r²SCAN": -5.43, "PBEsol": -5.86}, {"member": "H_i, S = 1/2", "note": "never the lowest charge", "HSE06": -18.0, "DD-PBE0": -17.9, "r²SCAN": -21.2, "PBEsol": -21.6}, {"member": "Hf_In, S = 1/2", "note": "on site 1 of In's 2 kinds (6 O at a mean 2.19 Å in the crystal); never the lowest charge", "HSE06": -17.9, "DD-PBE0": -17.8, "r²SCAN": -19.5, "PBEsol": -17.4}, {"member": "Si_Ga, S = 1/2", "note": "never the lowest charge", "HSE06": -18.0, "DD-PBE0": -17.8, "r²SCAN": -19.4, "PBEsol": -18.1}, {"member": "Sn_Ga, S = 1/2", "note": "never the lowest charge", "HSE06": -3.13, "DD-PBE0": -3.03, "r²SCAN": -6.56, "PBEsol": -6.71}, {"member": "Sn_In, S = 1/2", "note": "on site 1 of In's 2 kinds (6 O at a mean 2.19 Å in the crystal); never the lowest charge", "HSE06": -17.9, "DD-PBE0": -17.8, "r²SCAN": -19.7}, {"member": "W_In, S = 1/2", "note": "on site 1 of In's 2 kinds (6 O at a mean 2.19 Å in the crystal); its one k-point may be rough; the PAW file's error in its metal's a is large. In PBEsol this coupling differs between the one k-point and a mesh by 49% of the larger.", "HSE06": 23.4, "DD-PBE0": 23.4, "r²SCAN": 29.8, "PBEsol": 38.3}], "agreement": {"margin": 1.0, "all methods": {"on_each_member's_sign": {"agree": 8, "disagree": 0}, "on_each_pair's_order": {"agree": 17, "disagree": 0, "too_close_to_tell": 11}}, "DD-PBE0 against HSE06": {"on_each_member's_sign": {"agree": 8, "disagree": 0}, "on_each_pair's_order": {"agree": 17, "disagree": 0, "too_close_to_tell": 11}, "mean_difference": 0.0987, "mean_absolute_difference_as_percent_of_the_mean_size": 0.7, "mean_absolute_difference_in_changes_between_members_as_percent_of_their_mean_size": 0.4}, "r²SCAN against HSE06": {"on_each_member's_sign": {"agree": 8, "disagree": 0}, "on_each_pair's_order": {"agree": 17, "disagree": 0, "too_close_to_tell": 11}, "mean_difference": -1.15, "mean_absolute_difference_as_percent_of_the_mean_size": 18.6, "mean_absolute_difference_in_changes_between_members_as_percent_of_their_mean_size": 20.0}, "PBEsol against HSE06": {"on_each_member's_sign": {"agree": 7, "disagree": 0}, "on_each_pair's_order": {"agree": 14, "disagree": 0, "too_close_to_tell": 7}, "mean_difference": 0.779, "mean_absolute_difference_as_percent_of_the_mean_size": 26.2, "mean_absolute_difference_in_changes_between_members_as_percent_of_their_mean_size": 39.7}}}]}